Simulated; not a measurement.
{"reaction": "RuOF4 + GeH4 → RuH(O)F3 + GeH3F", "what": "Exchange of ligands in the gas: F on Ru changes places with H on the Ge of GeH4.", "about": "One reaction of two uncharged molecules in the gas. The first is a precursor for atomic layer or chemical vapour deposition, a fragment of one or the product of its earlier exchanges, and the other a co-reactant, etchant, by-product or radical that it may meet. Such reactions run where doses overlap, and are only analogues of those on a surface. The reaction was listed by rule, so the same pair may react faster in another way, and its molecules may never have been made. Each is taken as a monomer, though some, such as BH3 and many of Al's, dimerise. Formulas show which atoms are joined, and no multiple bonds.", "method": {"program": "PySCF 2.15.1, in Gaussian basis sets with density fitting. Elements beyond Kr have scalar-relativistic core potentials, and lighter ones no relativity.", "search": "The learned potential OrbMol-v2 searched each molecule's shapes, conformers and spins. It sought the path from random guesses with the bonds half made, and by drawing the free molecules together, and followed each saddle down on both sides. Isomers of one complex are taken to interconvert freely.", "structures": "The lowest few forms of each molecule and the lowest path's saddles were relaxed in ωB97X-D3(BJ), in def2-TZVP with def2-SVP on C and H. So were that path's intermediates, and the reactants' complex and the deepest one where the potential binds them by over 34 kJ/mol, in one whole spin. That functional also gave the harmonic vibrations (by finite differences), the dipoles, the Mayer bond orders and the Hirshfeld charges, whose free atoms are spherical, spin-restricted Hartree–Fock ones. A structure that is marked as repeated is ωB97X-V's instead, as are its vibrations.", "energies": "Single points on those structures in def2-TZVPD, with no counterpoise correction. ωB97M-V is the main method, and each molecule has the spin that is lowest in it. Open shells are unrestricted, and so is a singlet saddle, pair's complex or molecule with a partly filled d shell, where ωB97X-D3(BJ) finds that lower. Those states were tested for stability only in that functional, from which the others start. The d⁰ molecules of Cr, Ru and Os were tested too, unless a doubt says otherwise, but are taken as open shells only where all four functionals prefer that by 8 kJ/mol or more, since exact exchange favours it. Other singlet molecules are restricted and untested. r²SCAN has no exact exchange, and usually puts barriers too low. Spin–orbit coupling is left out, but for the levels of free O, OH and halogen atoms, which are from separate first-order PBE0 runs in our DFT code.", "CCSD(T)": "On restricted Hartree–Fock orbitals with a frozen core, in def2-TZVPP, plus MP2's change on going to def2-QZVPP. It isn't extrapolated to a complete basis. Transition metals' outer s and p shells, and the d shells of Ga to Br and In to I, are correlated in these valence bases with no counterpoise correction, which overbinds their saddles and complexes (by up to 26 kJ/mol, or 39%, in a few tests in MP2).", "thermal_terms": "Ideal gases at 1 bar, of rigid rotors with unscaled harmonic vibrations, each in one conformer. The entropy of modes under about 100 cm⁻¹ is damped by Grimme's formula. All the methods share these terms."}, "known_errors": ["Against measurements on small molecules, ωB97M-V missed three of our five marks. Its reaction enthalpies are off by 7 kJ/mol on average (8%) in 27 cases with no transition metal, which passed, and by 20 (24%) in 14 with one, which missed. Its 16 rates of abstraction are off threefold on average, which passed. Its 12 other rates are off twentyfold, and their changes between like cases by 106%, which missed. The worst are its only two of transition metals: Ti(NMe2)4 with NH3 is ten million times too slow, for no known reason, and Fe(CO)4 with H2, which changes spin, 20,000 times too fast. Its 20 activation energies are off by 7 kJ/mol (42%), which missed. In that order CCSD(T), which lacks that Ti case, is off by 6%, 16%, elevenfold, eightfold and 21%. Four more cases have no calculated rate. Nearly all the rates are of silanes and germanes, and none is of Mo, W, Ru, Rh or Ir, nor of an exchange between centres, a silylation, an addition to an oxo or a transfer of O.", "In 47 random cases with a rate, most of them small, a separate search from other random starts gave one over ten times higher in 1 (2%), by 300,000 times, and over ten times lower in 2.", "DFT refines only the potential's lowest saddle for a stage, unless that fails. "], "molecules": {"RuOF4": {"spin": "singlet", "other_spins_over_it_kJ_mol": {"triplet": {"ωB97M-V": 39.7, "PW6B95-D3(BJ)": 29.9, "PBE0-D3(BJ)": 22.1, "r²SCAN-D4": 12.0}}, "reacting_bonds": ["Ru–F 1.83 Å, order 0.83"], "charges_e": ["Ru +1.00"], "dipole_D": 2.36, "symmetry_number": 4}, "GeH4": {"spin": "singlet", "reacting_bonds": ["Ge–H 1.53 Å, order 0.96"], "charges_e": ["Ge +0.24"], "dipole_D": 0.0, "symmetry_number": 12}, "RuH(O)F3": {"spin": "singlet", "reacting_bonds": ["Ru–H 1.56 Å, order 0.89"], "charges_e": ["Ru +0.88"], "dipole_D": 2.66, "symmetry_number": 1}, "GeH3F": {"spin": "singlet", "reacting_bonds": ["Ge–F 1.75 Å, order 0.92"], "charges_e": ["Ge +0.41"], "dipole_D": 2.18, "symmetry_number": 3}}, "reaction_enthalpy_at_298_K_kJ_mol": {"ωB97M-V": -95.5, "PW6B95-D3(BJ)": -89.5, "PBE0-D3(BJ)": -85.0, "r²SCAN-D4": -64.5, "CCSD(T)": -93.6, "range": "31.0 kJ/mol, 36% of their mean size", "signs": "agree"}, "of_which_zero_point_kJ_mol": 3.4, "reaction_entropy_at_298_K_J_mol_K": 30.3, "ωB97M-V_reaction_free_energy_at_1_bar_kJ_mol": {"100 °C": -106.8, "200 °C": -109.8, "300 °C": -112.8, "400 °C": -115.8}, "paths": [{"whole_spin": "singlet", "tries": 192, "path": "The lowest found, which DFT didn't confirm whole, so it has no rate. A lower one may exist.", "stages": [{"repeated": "So it was repeated in ωB97X-V, which gave any structure and vibrations here.", "no_saddle_in_DFT": "The potential has one between the reactants' complex and the products' complex. DFT converged one from it, but its descents didn't reach those minima.", "electronic_energy_of_the_potentials_saddle_over_the_free_reactants_kJ_mol": {"ωB97M-V": 30.9, "PW6B95-D3(BJ)": 23.1, "PBE0-D3(BJ)": 25.5, "r²SCAN-D4": 16.2, "range": "14.7 kJ/mol, 61% of their mean size", "signs": "agree"}}]}], "doubts": ["Some of these results are doubtful; see the notes after them."], "notes_on_the_results": {"doubts": ["In ωB97X-D3(BJ) RuH(O)F3 has a triplet form at least 104 kJ/mol lower, in which a new H–O bond has formed, so it may not last."]}, "run_times": ["search over shapes, conformers and spins, with the learned potential OrbMol-v2, 4 runs (5 to 6 atoms): 10 to 29 s each on 4 vCPUs (AMD EPYC, Intel Xeon).", "ωB97X-D3(BJ) relaxations and vibrations, and single points in four functionals, in PySCF, 2 runs (6 atoms): 1,578 to 3,253 s each on 16 vCPUs (AMD EPYC).", "ωB97X-D3(BJ) relaxations and vibrations, and single points in four functionals, in PySCF, 2 runs (5 atoms): 24 to 65 s each on 4 vCPUs (AMD EPYC, Intel Xeon).", "search for a reaction's path, with the learned potential OrbMol-v2, 2 runs (11 atoms): 287 to 533 s each on 16 vCPUs (AMD EPYC).", "ωB97X-D3(BJ) saddle search and vibrations, and single points in four functionals, in PySCF (11 atoms): 5,289 s on 8 vCPUs (Intel Xeon).", "ωB97X-V saddle search and vibrations, and single points in four functionals, in PySCF (11 atoms): 6,980 s on 32 vCPUs (AMD EPYC).", "ωB97X-D3(BJ) relaxation of a complex, its vibrations, and single points in four functionals, in PySCF (11 atoms): 1,312 s on 8 vCPUs (Intel Xeon).", "ωB97X-V relaxation of a complex, its vibrations, and single points in four functionals, in PySCF (11 atoms): 835 s on 32 vCPUs (AMD EPYC).", "CCSD(T) in a triple-zeta basis, and MP2 in that and a quadruple-zeta one, in PySCF, 2 runs (6 atoms): 260 to 455 s each on 8 vCPUs (AMD EPYC, Intel Xeon).", "CCSD(T) in a triple-zeta basis, and MP2 in that and a quadruple-zeta one, in PySCF, 2 runs (5 atoms): 44 to 47 s each on 4 vCPUs (AMD EPYC, Intel Xeon)."]}